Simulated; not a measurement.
{"title": "Diffusion of Ga through Mo₃Si, as an interstitial", "series": ["Ga in silicides, between the sites", "Guests in Mo₃Si, between the sites"], "method": "Plane-wave PAW DFT in our DFT code, in a neutral periodic cell of the ideal crystal, of fixed size, at 0 K, with no zero-point energy or spin–orbit coupling. The learned potential PET-MAD-S 1.6 proposed starting structures, and gives none of the values. r²SCAN relaxed them with quicker settings: a 2×2×2 k-mesh, a smearing of 0.2 eV, coarser grids, larger cores for a host's late metals, and plane waves that fade out around 390 eV. r²SCAN's energies are single points at those structures, on a 5×5×5 mesh (interpolated from a coarser one) with that cutoff at 450 eV and a search for lower electronic and magnetic states, and are extrapolated from a smearing of 0.1 eV to none. PBEsol, RPBE and optB86b-vdW gave single points on the coarse mesh, with spin only where r²SCAN has moments and with those structures stretched to each one's own lattice, and take r²SCAN's correction for the mesh.", "search": "The potential found 12 forms and tried 104 paths between them. r²SCAN then made 23 relaxations, screened the saddles that could matter by single points, and made 25 climbing-image elastic bands, from bent starts. No saddle's vibrations were calculated. The search lets the guest push out a host atom that stays near, but adds no other defect to the ideal crystal. This is diffusion through the perfect lattice, while in a real film grain boundaries are often much faster.", "definitions": "The migration barrier is the highest saddle of the lowest path found on which the guest can travel without end, over the defect's lowest form. The highest saddle over the guest's own element is the solution energy plus the barrier. The guest comes from orthorhombic (α) Ga. A relaxation volume is by how much the defect would swell a free crystal, and directions are on the conventional cell's three axes.", "known_errors": "Interstitials' barriers in compounds haven't been checked against measurements. In tests, a final mesh 1.6 times as dense moved 9 barriers by 0.01 eV on average (0.4% of their size, and 0.03 eV at most), and 21 vacancies' formation energies by 0.03 eV on average (1.4% of their size, and 0.13 eV at most). Cells of twice the size moved 14 barriers by 0.09 eV on average (3.0% of their size, and 0.39 eV at most), and 12 vacancies' formation energies by 0.07 eV on average (2.3% of their size, and 0.29 eV at most). VASP in our DFT code's place moved 7 barriers by 0.01 eV on average (0.3% of their size, and 0.02 eV at most), and 4 vacancies' formation energies by 0.01 eV on average (0.3% of their size, and 0.02 eV at most). The search can miss a lower path or form. Of 53 routes that a test searched again, twice as hard and with other potentials, 4 ended with a saddle or a resting form over 0.1 eV lower, and 2 with one that much higher, by up to 23% of the barrier. ", "host": {"name": "Mo₃Si", "structure": "Cr₃Si type (A15)", "space_group": "Pm-3n (223)", "r²SCAN lattice constants, Å": [4.884, 4.884, 4.884], "r²SCAN bulk modulus, GPa": 264, "supercell": "128 sites, at least 13.81 Å from their images", "formation energy, eV per atom": {"r²SCAN": -0.33, "PBEsol": -0.37, "RPBE": -0.31, "optB86b-vdW": -0.31}, "r²SCAN mean Bader charges, e": {"Mo": 0.21, "Si": -0.62}, "r²SCAN chemical potentials, in eV from the pure elements'": {"Mo-rich": {"Mo": 0.0, "Si": -1.32}, "Si-rich": {"Mo": -0.44, "Si": 0.0}}}, "values": {"migration barrier, eV": {"r²SCAN": 1.22, "PBEsol": 1.19, "RPBE": 1.16, "optB86b-vdW": 1.15}, "solution energy, eV": {"r²SCAN": 6.24, "PBEsol": 6.12, "RPBE": 5.89, "optB86b-vdW": 5.96}, "highest saddle over the guest's own element, eV": {"r²SCAN": 7.46, "PBEsol": 7.31, "RPBE": 7.05, "optB86b-vdW": 7.11}, "directions": "That barrier is for travel in all three dimensions.", "agreement": "r²SCAN, PBEsol, RPBE and optB86b-vdW put the migration barrier from 1.15 to 1.22 eV, a spread of 6% of r²SCAN's value."}, "rates": {"about": "Each is log₁₀ of a rate in s⁻¹, as ν exp(−E/kT) with that functional's energy. ν is 1.2 THz, the frequency in a sine-shaped well of the limiting hop's r²SCAN height, length and mass. That leaves out the entropy and the number of equivalent hops, which can add two or more decades, and an error of 0.1 eV is 0.75 decades at 400 °C.", "one interstitial's passages over the highest saddle": {"100 °C": {"r²SCAN": -4.4, "PBEsol": -4.0, "RPBE": -3.6, "optB86b-vdW": -3.5}, "400 °C": {"r²SCAN": 3.0, "PBEsol": 3.1, "RPBE": 3.4, "optB86b-vdW": 3.5}, "800 °C": {"r²SCAN": 6.4, "PBEsol": 6.5, "RPBE": 6.6, "optB86b-vdW": 6.7}}}, "the lowest form, in r²SCAN": {"form": "The guest lies off the sites, 1.06 Å from the nearest. Empty or shared site: Mo (1.1 Å from the guest). An atom of Mo (2.9 Å from the guest) stands on a site of Si. An atom of Si lies off the sites, 2.12 Å from the guest.", "guest's nearest atoms' distances, Å": {"Si": [2.12, 2.23], "Mo": [2.43, 2.46, 2.55, 2.6, 2.71]}, "guest's Bader charge, e": -0.74, "guest's Bader volume, Å³": 13.1, "guest's moment, μB": 0.0, "relaxation volume, Å³": 21.1, "atoms around the guest (x y z from it, Å)": "Si 0.22 0.02 2.11; Si 0.03 -1.43 -1.71; Mo -1.26 1.36 -1.57; Mo 1.28 1.36 -1.60; Mo 0.03 -2.30 1.10; Mo -0.03 2.37 1.08; Mo -2.43 -1.19 -0.19; Mo 2.47 -1.24 -0.20; Mo 2.40 1.22 1.05; Si -2.44 1.24 1.05"}, "the highest saddle, in r²SCAN": {"on a hop in which": "the guest moves 2.19 Å, an atom of Si moves 1.02 Å and an atom of Si moves 1.02 Å", "guest's nearest atoms' distances, Å": {"Mo": [2.31, 2.31, 2.31, 2.94, 2.94, 2.95, 2.95, 2.95, 2.96], "Si": [2.39, 2.39]}, "guest's Bader charge, e": -0.3, "guest's Bader volume, Å³": 12.5, "guest's moment, μB": 0.0, "relaxation volume, Å³": 22.2, "atoms around the guest (x y z from it, Å)": "Mo 0.00 1.62 1.64; Mo -1.63 -0.01 -1.63; Mo 1.63 -1.64 0.00; Si 1.38 1.37 -1.38; Si -1.38 -1.39 1.38; Mo -1.21 2.39 -1.21; Mo 2.40 1.20 1.21; Mo 1.20 -1.22 -2.40; Mo -2.41 1.20 1.21; Mo 1.21 -1.21 2.41; Mo -1.21 -2.41 -1.21"}, "path": {"about": "Energies here are r²SCAN's with the quicker settings, over form A, which is the lowest with the final ones. These hops can be repeated without end, and each round advances the guest by 2.44 Å along [0 0 1] on average.", "forms": {"A": {"energy, eV": 0.0, "form": "The guest lies off the sites, 1.06 Å from the nearest. Empty or shared site: Mo (1.1 Å from the guest). An atom of Mo (2.9 Å from the guest) stands on a site of Si. An atom of Si lies off the sites, 2.12 Å from the guest."}, "B": {"energy, eV": 0.1, "form": "The guest is on a site of Si, 0.1 Å from its centre. Empty or shared site: Mo (2.8 Å from the guest). An atom of Si (2.5 Å from the guest) lies off the sites, 2.29 Å from an atom of Mo. An atom of Mo (3.8 Å from the guest) lies off the sites, 2.29 Å from an atom of Si."}, "C": {"energy, eV": 1.09, "form": "The guest lies off the sites, 1.02 Å from the nearest. Empty or shared site: Si (1.0 Å from the guest). An atom of Si lies off the sites, 2.08 Å from the guest."}}, "hops": [{"from": "B", "to": "C", "in which": "an atom of Si moves 1.93 Å and an atom of Mo moves 1.28 Å", "top, eV": 1.11}, {"from": "C", "to": "C", "in which": "the guest moves 2.19 Å, an atom of Si moves 1.02 Å and an atom of Si moves 1.02 Å", "top, eV": 1.21}, {"from": "C", "to": "B", "in which": "an atom of Si moves 1.93 Å and an atom of Mo moves 1.28 Å", "top, eV": 1.11}, {"from": "B", "to": "B", "in which": "an atom of Si moves 1.47 Å, an atom of Mo moves 1.3 Å and an atom of Mo moves 1.28 Å", "top, eV": 0.53}]}, "run_times": ["r²SCAN relaxation of the perfect supercell, in our DFT code (128 atoms): 153 s on 16 vCPUs (Intel Xeon).", "r²SCAN single points at the full cutoff, on the fine mesh with a search for lower electronic states, and on the coarse mesh, in our DFT code, 5 runs (128 to 129 atoms): 40 to 57 s each on one H100.", "single points in PBEsol, RPBE, optB86b-vdW, in our DFT code, 2 runs (128 to 129 atoms): 12 to 29 s each on one H100.", "relaxations of a reference crystal or molecule in each functional, in our DFT code, 8 runs (1 to 8 atoms): 5 to 183 s each on 8 vCPUs (AMD EPYC).", "a search for forms and paths with the learned potential PET-MAD-S 1.6, which only proposes structures (129 atoms): 6,051 s on 8 vCPUs (Intel Xeon).", "a stretch of the search for the lowest path, which is many r²SCAN relaxations and elastic bands, in our DFT code (129 atoms): 943 s on one H100."]}